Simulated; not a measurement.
{"material": "P4₂/nmc ZrO₂(001) on I-42m Cu₂ZnGeS₄(001)", "family": "junctions of semiconductors and insulators", "design": {"substrate": "Cu2ZnGeS4", "film": "ZrO2 P4_2/nmc", "fit": 1}, "method": "One abrupt interface between two stoichiometric slabs in vacuum, at 0 K, with the film strained to the substrate. Indices are on the axes of each space group's standard setting. Each crystal was relaxed beforehand in r²SCAN+rVV10 in VASP. The learned potential PET-MAD ranked its faces and endings, and with D3 chose the arrangement, and but for magnetic metals and some other magnets set the film's thinning and inner displacements and each slab's far face, which DFT holds as they are. r²SCAN+rVV10 in our DFT code (PAW, 480 eV, dipole correction) relaxed up to 6 Å on each side of the interface, and the same atoms of each slab alone, for up to three pairs of endings. The values are those of the pair with the highest work of separation less the cost of its two cuts, which is the potential's less what the bare slabs gain in DFT. Band edges are those of the unstrained bulk crystals in HSE06, plus any spin–orbit shift from r²SCAN in VASP, lined up by the atoms' potentials in each slab's middle, and followed to the interface along any field there.", "check_against_measurements": {"summary": "The valence offsets were compared with published measurements on 103 pairs, whatever face was measured, and the conduction offsets on 40, many of them derived from measured gaps. They were 0.91 and 0.93 eV off (root mean square). Half of the valence offsets were within 0.38 eV, but 19 missed by over 1 eV, and the worst by 3.9 eV. Sorted afterwards, those with a face that is said to be made neutral by a partly filled plane, or with a warning of a field, did no better than predicting no change, and those with a gap of over 6 eV were about 1.2 eV off. The work and the dipole are unchecked. About a fifth of the library was added after this comparison: most of its magnets, ordered alloys and semimetals, every crystal of over 24 atoms, and those with Pr, Nd or a noble gas.", "properties": {"valence offset": {"bar": "missed, with a mean error in a change of 0.92 eV, against a bar of 0.35 and 1.76 for predicting no change", "least_change_taken_as_resolved": "0.95 eV"}, "conduction offset": {"bar": "missed, with a mean error in a change of 0.70 eV, against a bar of 0.35 and 1.42 for predicting no change", "least_change_taken_as_resolved": "0.95 eV"}}}, "warnings": ["Nothing tests whether the two crystals would react, or whether this interface could be grown. Other faces, endings or oxygen contents can give very different values."], "caution": "Some of these results are doubtful; see the notes after them.", "substrate": {"formula": "Cu2ZnGeS4", "space_group": "I-42m", "lattice_lengths_A": [5.262, 5.262, 10.58], "face": "(001)", "cells_in_the_ending": 1, "outer_planes_before_relaxing": "Cu, S₂ at 1.3 Å, ZnGe at 2.6 Å", "hse06_gap_eV": 1.66, "r2scan_rvv10_gap_without_spin_orbit_coupling_eV": 0.8, "spin_orbit_coupling_included": true, "bare_ionisation_energy_eV": 5.41, "bare_electron_affinity_eV": 3.75}, "film": {"formula": "ZrO2", "space_group": "P4_2/nmc", "lattice_lengths_A": [3.596, 3.596, 5.201], "face": "(001)", "cells_in_the_ending": 1, "outer_planes_before_relaxing": "O, Zr at 1.0 Å, O at 2.1 Å, O at 2.6 Å", "note": "The lattice lengths are the unstrained crystal's, and the bare levels the strained film's.", "hse06_gap_eV": 5.69, "r2scan_rvv10_gap_without_spin_orbit_coupling_eV": 4.58, "spin_orbit_coupling_included": true, "bare_ionisation_energy_eV": 8.54, "bare_electron_affinity_eV": 2.84}, "fit": "2 cells of ZrO₂(001) on 1 of Cu₂ZnGeS₄(001), with [1-10] along [100], in 27.7 Å² and 82 atoms; the film is strained by +3.5% and +3.5% in the plane and −1.1% along its normal", "values": {"valence_offset_eV": -3.36, "conduction_offset_eV": 0.68, "work_of_separation_J_per_m2": 0.91, "shortest_distance_across_A": 2.07, "interface_dipole_eV": -0.23, "alignment": "straddling (type I), with the lower conduction edge in Cu₂ZnGeS₄ and the higher valence edge in Cu₂ZnGeS₄"}, "standard_errors": {}, "definitions": {"valence_offset_eV": "The film's valence edge less the substrate's.", "conduction_offset_eV": "The film's conduction edge less the substrate's.", "work_of_separation_J_per_m2": "The energy to part the interface into two relaxed slabs, with the film still strained.", "shortest_distance_across_A": "The shortest distance between an atom of the substrate and one of the film.", "interface_dipole_eV": "How far joining raises the film's levels against the substrate's, from where a common vacuum level puts them."}, "search": ["the learned potential PET-MAD, with D3's dispersion, relaxed 32 placings, and has a work of separation of 0.96 J/m² for this one", "Cu₂ZnGeS₄ ends, before relaxing and in one cell of its face, in Cu, S₂ at 1.3 Å, ZnGe at 2.6 Å", "ZrO₂ ends, before relaxing and in one cell of its face, in O, Zr at 1.0 Å, O at 2.1 Å, O at 2.6 Å"], "other_endings": [], "bonding": "shortest distance across 2.07 Å (O–Cu, the film's atom first); contacts within 1.17 times their covalent radii and 0.7 Å of both atoms' shortest: O–Cu 7.2 per nm² at 2.07–2.13 Å, Zr–S 3.6 per nm² at 3.25 Å", "structure": {"cell_A": [[5.262, 0.0, 0.0], [0.0, 5.262, 0.0], [0.0, 0.0, 57.6]], "symbols": "Cu S S Zn Ge S S Cu Cu S S Zn Ge S S Cu Cu S S Zn Ge S S Cu Cu S S Zn Ge S S Cu Cu S S Zn Ge S S Cu O Zr O O Zr O O Zr O O Zr O O Zr O O Zr O O Zr O O Zr O O Zr O O Zr O O Zr O O Zr O O Zr O O Zr O", "substrate_atoms": 40, "positions_from_the_learned_potential_A": [[2.62, 0.0, 6.91], [1.22, 1.54, 7.17], [4.03, 3.74, 7.17], [5.26, 0.0, 8.5], [2.63, 2.63, 8.54], [1.36, 3.93, 9.9], [3.9, 1.35, 9.9], [0.0, 2.63, 11.17], [2.63, 0.0, 11.2], [3.99, 3.99, 12.49], [1.28, 1.28, 12.49], [2.63, 2.63, 13.84], [0.0, 0.0, 13.84], [3.99, 1.28, 15.19], [1.28, 3.99, 15.19], [2.63, 0.0, 16.48], [0.0, 2.63, 16.48], [1.36, 1.36, 17.78], [3.91, 3.91, 17.78], [0.0, 0.0, 19.13], [2.63, 2.63, 19.13], [1.36, 3.91, 20.48], [3.91, 1.36, 20.48], [0.0, 2.63, 21.78], [2.63, 0.0, 21.78], [3.99, 3.99, 23.07], [1.28, 1.28, 23.07], [2.63, 2.63, 24.42], [0.0, 0.0, 24.42], [3.99, 1.28, 25.77], [1.28, 3.99, 25.77], [2.64, 5.25, 27.06], [0.01, 2.63, 27.09], [1.37, 1.33, 28.36], [3.91, 3.92, 28.36], [0.01, 5.25, 29.74], [2.64, 2.62, 29.7], [1.26, 3.76, 31.04], [4.01, 1.48, 31.04], [2.65, 5.23, 31.89], [0.03, 5.23, 50.69], [1.4, 3.85, 49.85], [2.5, 0.11, 49.04], [4.78, 0.46, 47.96], [0.65, 2.0, 47.12], [1.81, 0.49, 46.23], [4.2, 0.26, 45.34], [0.02, 3.98, 44.42], [1.34, 0.03, 43.42], [3.97, 0.03, 42.85], [0.02, 1.35, 41.85], [1.34, 0.04, 40.85], [3.97, 0.04, 40.27], [0.02, 3.98, 39.27], [1.16, 0.2, 38.36], [3.54, 0.51, 37.45], [4.66, 1.98, 36.56], [0.9, 0.71, 35.78], [3.91, 1.19, 34.65], [0.13, 5.23, 33.94], [1.43, 1.18, 33.07], [2.66, 2.6, 50.69], [4.03, 1.22, 49.85], [5.14, 2.74, 49.04], [2.15, 3.09, 47.96], [3.28, 4.63, 47.12], [4.44, 3.12, 46.23], [1.56, 2.89, 45.34], [2.65, 1.35, 44.42], [3.97, 2.66, 43.42], [1.34, 2.66, 42.85], [2.65, 3.98, 41.85], [3.97, 2.67, 40.85], [1.34, 2.67, 40.27], [2.65, 1.35, 39.27], [3.72, 2.93, 38.3], [0.92, 3.07, 37.48], [2.06, 4.53, 36.61], [3.62, 3.49, 35.65], [1.25, 3.66, 34.7], [2.78, 2.65, 33.79], [3.96, 4.05, 33.0]], "relaxed_positions_A": [[2.62, 0.0, 6.91], [1.22, 1.54, 7.17], [4.03, 3.74, 7.17], [5.26, 0.0, 8.5], [2.63, 2.63, 8.54], [1.36, 3.93, 9.9], [3.9, 1.35, 9.9], [0.0, 2.63, 11.17], [2.63, 0.0, 11.2], [3.99, 3.99, 12.49], [1.28, 1.28, 12.49], [2.63, 2.63, 13.84], [0.0, 0.0, 13.84], [3.99, 1.28, 15.19], [1.28, 3.99, 15.19], [2.63, 0.0, 16.48], [0.0, 2.63, 16.48], [1.36, 1.36, 17.78], [3.91, 3.91, 17.78], [0.0, 0.0, 19.13], [2.63, 2.63, 19.13], [1.36, 3.91, 20.48], [3.91, 1.36, 20.48], [0.0, 2.63, 21.78], [2.63, 0.0, 21.78], [3.99, 3.99, 23.07], [1.28, 1.28, 23.07], [2.63, 2.63, 24.42], [0.0, 0.0, 24.42], [3.99, 1.28, 25.77], [1.28, 3.99, 25.77], [2.64, 5.25, 27.05], [0.01, 2.62, 27.07], [1.37, 1.33, 28.36], [3.91, 3.92, 28.36], [0.02, 5.25, 29.73], [2.65, 2.62, 29.69], [1.25, 3.73, 31.05], [3.99, 1.46, 31.05], [2.58, 5.24, 31.91], [-0.02, 5.28, 50.69], [1.35, 3.9, 49.85], [2.45, 0.17, 49.04], [4.73, 0.51, 47.96], [0.6, 2.05, 47.12], [1.76, 0.54, 46.23], [4.15, 0.31, 45.34], [-0.03, 4.03, 44.41], [1.29, 0.09, 43.41], [3.92, 0.08, 42.84], [-0.03, 1.4, 41.84], [1.29, 0.09, 40.84], [3.92, 0.09, 40.27], [-0.03, 4.03, 39.27], [1.13, 0.23, 38.37], [3.52, 0.54, 37.48], [4.66, 1.98, 36.57], [0.89, 0.71, 35.81], [3.92, 1.21, 34.68], [0.14, 5.23, 33.95], [1.44, 1.2, 33.14], [2.61, 2.65, 50.69], [3.98, 1.27, 49.85], [5.09, 2.8, 49.04], [2.1, 3.14, 47.96], [3.23, 4.68, 47.12], [4.39, 3.17, 46.23], [1.51, 2.94, 45.34], [2.6, 1.4, 44.41], [3.92, 2.72, 43.41], [1.29, 2.72, 42.84], [2.6, 4.03, 41.84], [3.92, 2.72, 40.84], [1.29, 2.72, 40.27], [2.6, 1.4, 39.27], [3.68, 2.97, 38.3], [0.9, 3.08, 37.52], [2.06, 4.53, 36.64], [3.62, 3.51, 35.68], [1.24, 3.67, 34.75], [2.78, 2.67, 33.81], [3.98, 4.07, 33.03]], "largest_force_eV_per_A": 0.077}, "notes_on_the_results": {"known_limit": "An outer plane is only partly filled on Cu₂ZnGeS₄(001) (which keeps Cu of a plane of Cu₂). Such a face's bare levels may be far from a real surface's, and so may the line-up where the crystals hardly bond. The comparison with measurements didn't count these among its partly filled polar planes. Our DFT code often warns that a k-mesh, which is shifted off Γ, lacks the crystal's symmetry. For 107 bulk crystals with that warning, the HSE06 gaps were within 0.1 eV of VASP's. Its effect on the slabs is untested. ", "warnings": ["The joined cell has rearranged, moving an atom of O in ZrO₂ by 1.4 Å, and another search could end elsewhere.", "Alone, the slab of ZrO₂ has rearranged, moving an atom of Zr by 1.4 Å. Its bare levels are that slab's, and the work is measured against it.", "In the joined cell, through much of the slab of ZrO₂, some distances between neighbours have changed by about 0.6 Å beyond any strain, so it may no longer have the structure that is named."]}, "run_times": ["structure search with the learned potential PET-MAD and D3 (82 atoms): 196 s on 16 vCPUs (AMD EPYC).", "r²SCAN+rVV10 potentials and edges of a bulk crystal in our DFT code, 2 runs (6 to 8 atoms): 4 to 7 s each on 16 vCPUs (AMD EPYC).", "HSE06 band edges of a bulk crystal in our DFT code, 2 runs (6 to 8 atoms): 6 to 18 s each on 16 vCPUs (AMD EPYC).", "r²SCAN+rVV10 relaxation of a slab in our DFT code, 3 runs (40 to 82 atoms): 34 to 327 s each on 16 vCPUs (AMD EPYC).", "r²SCAN+rVV10 single point of a slab in our DFT code, 3 runs (40 to 82 atoms): 14 to 120 s each on 16 vCPUs (Intel Xeon)."]}